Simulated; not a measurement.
{"formula": "Ni11In5", "space_group": "P2/m", "property": "Bader charges", "method": {"name": "r²SCAN, with Bader's analysis of the density", "program": "our DFT code", "known_error": "In our tests on over 100 crystals, our DFT code's and VASP's mean charges of an element differed by 0.01 e in the median, and by about 0.3 e at most, in perchlorates, where our DFT code's match a calculation with all the electrons."}, "notes": ["Sites are numbered by element in the order of the structure's list, and are given only where an element's atoms differ by 0.05 e or more.", "A Bader charge is not an oxidation state: in a salt it's usually smaller, and in an alloy it also counts how the atoms share the space.", "Our own script averages the atoms' charges, and gives any maximum of the density on a bond between two like atoms of a non-metal or metalloid to those atoms.", "Electrons between the atoms, as in an electride, count as an atom's unless the density has a maximum there."], "caution": "The crystal's structure or ground state is in some doubt; see the notes after the results.", "values": {"mean_charges_e": {"Ni": -0.21, "In": 0.46}, "charges_of_unlike_sites_e": {"Ni1": -0.15, "Ni2": -0.28, "Ni3": -0.14, "Ni4": -0.18, "Ni5": -0.22, "Ni6": -0.2, "Ni7": -0.27, "In1": 0.32, "In2": 0.46, "In3": 0.53}, "mean_basin_volumes_Å3": {"Ni": 12.5, "In": 14.9}}, "structure": {"cell": {"a": 5.262, "b": 3.826, "c": 10.567, "beta": 93.49}, "sites": [["Ni", "1a", 0, 0, 0], ["Ni", "1c", 0, 0, 0.5], ["Ni", "1d", 0.5, 0, 0], ["Ni", "2m", 0.0299, 0, 0.2449], ["Ni", "2m", 0.4721, 0, 0.7574], ["Ni", "2n", 0.238, 0.5, 0.8825], ["Ni", "2n", 0.278, 0.5, 0.3726], ["In", "1g", 0.5, 0, 0.5], ["In", "2n", 0.2053, 0.5, 0.6414], ["In", "2n", 0.2632, 0.5, 0.1251]], "relaxed_in": "r²SCAN", "starting_structure": "a guess, made by putting other elements into another crystal's structure, and relaxing or resizing it with learned potentials"}, "ground_state": {"method": "r²SCAN", "program": "our DFT code", "energy_above_hull_meV_per_atom": 98, "magnetic_order": "antiferromagnetic", "kind_of_order_is_decided_in_this_method": false}, "notes_on_the_results": {"notes": ["The remaining notes are on the crystal's structure and ground state.", "The magnetic order is undecided, since the lowest states are too close to rank with confidence. DFT often gives a metal weak moments that the real one lacks, so this one's may not be real."]}, "run_times": {"this_property": ["Our DFT code, r²SCAN single point with Bader charges (32 atoms, 220 k-points, spin-polarised): 7.2 min on 16 vCPUs (Intel Xeon)."]}}